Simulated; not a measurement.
{"property": "how strain changes a point defect's energies", "host": "cuprite Cu2O", "formula": "Cu2O", "defect": "an interstitial H paired with an interstitial H", "symbol": "H_i–H_i", "method": "Plane-wave PAW DFT, in a supercell of 120 sites with one k-point away from Γ, Gaussian smearing of 0.01 eV and no symmetry, at 0 K and without vibrations, dispersion or spin–orbit coupling. Each charge starts from its own lowest site, structure and spin, which a search of many sites, rebonded shapes and random moves had found in r²SCAN and HSE06, without strain and with an older build. HSE06 relaxed the atoms to 0.005 eV/Å without strain, and to 0.01 at each strain of the series. DD-r²SCAN, r²SCAN and HSEsol each moved the atoms again, without strain. Each method has its own lattice and elastic constants, and its cutoff's middle is 510 eV in HSE06, 570 eV in DD-r²SCAN, 570 eV in r²SCAN and 570 eV in HSEsol. DD-r²SCAN is a dielectric-dependent global hybrid on r²SCAN, whose 12.1% of exact exchange is the inverse of r²SCAN's optical permittivity. Each relaxed cell was searched for lower electronic states, with an open shell's net spin held. A strained one starts from the unstrained structure and magnetic order, so another form may come lower under strain. Dipoles come from the stress less the perfect supercell's, averaged over the defect's own symmetry. Charged formation energies have Kumagai and Oba's correction, with r²SCAN's static permittivity and its slope in the strain. Their dipoles take the band edge's own slope, in place of the program's estimated offset.", "known_error": "Against measurements, and as a share of their mean size, HSE06 missed the volumes of 12 dopants in Si, Ge, GaAs and diamond by 20% on average, the pressure shifts of 16 levels in Si, Ge, GaAs and InP by 19%, and the traceless dipoles of 6 defects in Si and diamond by 26%, with every clear sign right. Most of those levels' shifts are largely the band's own. No other host was checked, and so no oxide or nitride.", "definitions": "Strain and stress are positive in tension. The conventional cell's a lies along x and its b in the plane of x and y, and tensors are listed as xx, yy, zz, yz, xz and xy. The elastic dipole is minus the formation energy's slope in the strain, with the atoms' chemical potentials fixed. The relaxation volume is that energy's slope in the pressure, where 1 Å³ is 6.24 meV/GPa. It's the crystal's change of volume at a fixed number of sites. An atom's listed neighbours are only its nearest, and may leave out bonds that are over about a tenth longer. A charged defect's values depend on where its electrons go, and have the Fermi level tied to the valence band's top unless they name the conduction band. Where a strain splits either edge, dipoles and slopes take its mean, while the series takes the highest valence state and the lowest conduction one. Under biaxial strain the crystal is a film on the named plane with a free face, and under uniaxial stress a bar along the named direction with free sides, both by linear elasticity. Slopes are for the printed orientation under each equivalent plane or direction. The series takes at each sign the one that lowers the energy most, as if the defect could turn. Each charge is oriented and turned by itself, so the difference of two charges' printed slopes needn't be a level's. The values hold only for the printed form and its copies under the host's symmetry. Any form on an unlike site or along an unlike bond wasn't strained, though it can lie close in energy and have slopes of the other sign.", "notes": ["By the search it can also take the charge -2, at which it wasn't strained.", "All the methods share a supercell and k-point that needn't have the host's symmetry. Where an unpaired electron has nearly equal orbitals to choose from, that can pick one or turn the dipole.", "r²SCAN has no value for the charge 0, since an atom moved 0.53 Å from HSE06's structure.", "In HSE06 a first series tipped the charge 0 into a form that is 0.01 eV lower even without strain, and all its values are for that form."], "host_crystal": {"space_group": "Pn-3m", "a_b_c_Å": {"HSE06": [4.282, 4.282, 4.282], "DD-r²SCAN": [4.249, 4.249, 4.249], "r²SCAN": [4.247, 4.247, 4.247], "HSEsol": [4.227, 4.227, 4.227]}, "volume_per_atom_Å3": {"HSE06": 13.08, "DD-r²SCAN": 12.78, "r²SCAN": 12.77, "HSEsol": 12.59}, "bulk_modulus_GPa": {"HSE06": 114, "DD-r²SCAN": 126, "r²SCAN": 128, "HSEsol": 129}, "elastic_constants_in_HSE06_GPa": {"C11": 127, "C12": 108, "C44": 13}, "band_gap_eV": {"HSE06": 1.97, "DD-r²SCAN": 1.83, "r²SCAN": 0.79, "HSEsol": 2.05}, "gap_under_pressure_meV_per_GPa": {"HSE06": 23.9, "DD-r²SCAN": 20.7, "r²SCAN": 18.2, "HSEsol": 23.0}, "dipole_to_add_per_unit_charge_for_the_conduction_band_in_HSE06_eV": [2.7, 2.7, 2.7, 0.0, 0.0, 0.0]}, "states": [{"charge": 1, "net_spin_μB": 1, "structure_in_HSE06": {"point_group_within_0.04_Å": "1", "in_words": "One H lies between the sites, with 1 Cu at 1.54 Å and 2 Cu at 1.91 to 1.92 Å. One H lies between the sites, with 1 O at 0.97 Å. One Cu lies between the sites, with 1 H at 1.54 Å, 1 O at 1.84 Å, 1 H at 2.12 Å and 4 Cu at 2.52 to 2.62 Å. A site of Cu, which in the perfect crystal has 2 neighbours at a mean 1.85 Å, is empty, with 2 O at 2.23 to 2.29 Å from its middle. The host's other largest moves are O by 0.44 Å, O by 0.41 Å, Cu by 0.30 Å and Cu by 0.30 Å. The largest moments, in μB, are 0.30 on Cu and 0.28 on Cu.", "nearest_atoms_Å": ["Cu 0.45 0.72 0.47", "H -0.64 0.71 -0.61", "H -0.23 -1.15 -0.26", "O -0.78 -1.72 -0.81", "O 1.74 1.00 1.76", "Cu -1.73 1.96 0.31", "Cu 0.31 1.95 -1.73", "Cu 0.41 -2.68 -1.91", "Cu -1.87 -2.68 0.37", "Cu 2.74 2.00 0.56", "Cu 0.55 2.00 2.76"]}, "Bader_charges_and_volumes_in_HSE06": "H -0.27 e and 4.8 Å³; H +0.56 e and 2.2 Å³; Cu +0.38 e and 14.7 Å³; the perfect host's Cu +0.58 e and 14.2 Å³; the perfect host's O -1.16 e and 10.9 Å³", "elastic_dipole_eV": {"HSE06": [11.4, 12.7, 11.5, 0.8, 1.1, 0.7], "DD-r²SCAN": [9.4, 11.3, 9.5, 0.5, 0.3, 0.3], "r²SCAN": [8.0, 10.3, 8.2, 0.4, 0.2, 0.0], "HSEsol": [10.6, 12.2, 10.7, 0.6, 0.7, 0.4]}, "relaxation_volume_Å3": {"HSE06": 16.7, "DD-r²SCAN": 12.7, "r²SCAN": 11.1, "HSEsol": 13.9}, "relaxation_volume_with_the_Fermi_level_at_the_conduction_band_Å3": {"HSE06": 20.5, "DD-r²SCAN": 16.0, "r²SCAN": 14.0, "HSEsol": 17.6}, "slopes_of_the_formation_energy": {"meV_per_%_of_biaxial_strain": {"(0 0 1)": {"HSE06": -46, "DD-r²SCAN": -41, "r²SCAN": -39, "HSEsol": -41}, "(0 1 0)": {"HSE06": -13, "DD-r²SCAN": 9, "r²SCAN": 17, "HSEsol": 0}, "(1 0 0)": {"HSE06": -48, "DD-r²SCAN": -44, "r²SCAN": -44, "HSEsol": -44}}, "meV_per_%_of_strain_under_uniaxial_stress": {"[1 1 0]": {"HSE06": -25, "DD-r²SCAN": -15, "r²SCAN": -9, "HSEsol": -19}, "[1 0 1]": {"HSE06": -18, "DD-r²SCAN": -2, "r²SCAN": 0, "HSEsol": -10}, "[1 0 -1]": {"HSE06": 10, "DD-r²SCAN": 7, "r²SCAN": 7, "HSEsol": 9}, "[1 -1 0]": {"HSE06": -6, "DD-r²SCAN": -8, "r²SCAN": -8, "HSEsol": -7}, "[0 1 1]": {"HSE06": -28, "DD-r²SCAN": -19, "r²SCAN": -15, "HSEsol": -22}, "[0 1 -1]": {"HSE06": -5, "DD-r²SCAN": -6, "r²SCAN": -3, "HSEsol": -5}}}}, {"charge": 0, "net_spin_μB": 0, "structure_in_HSE06": {"point_group_within_0.1_Å": "1", "in_words": "One H lies between the sites, with 2 Cu at 1.53 to 1.57 Å and 1 H at 1.68 Å. One H has 1 O at 0.97 Å, and lies 0.42 Å from a site of O, which in the perfect crystal has 4 neighbours at a mean 1.85 Å. One O lies between the sites, with 1 H at 0.97 Å and 2 Cu at 1.81 to 1.85 Å. The host's other largest moves are Cu by 0.72 Å, Cu by 0.71 Å, Cu by 0.68 Å and O by 0.59 Å.", "nearest_atoms_Å": ["O 0.05 0.90 0.52", "H -0.51 -1.01 -0.65", "H 0.46 0.12 0.13", "Cu 0.82 -1.65 -1.09", "Cu -1.00 -1.53 0.75", "Cu 1.30 1.74 1.52", "Cu -1.06 1.59 -0.80", "O 2.50 2.59 2.58"]}, "Bader_charges_and_volumes_in_HSE06": "H -0.29 e and 4.8 Å³; H +0.55 e and 2.0 Å³; O -1.21 e and 12.6 Å³", "elastic_dipole_eV": {"HSE06": [10.2, 13.3, 10.4, 2.3, 1.3, 0.8], "DD-r²SCAN": [6.4, 8.7, 6.8, 3.1, 1.5, 1.4], "HSEsol": [7.9, 10.3, 8.2, 3.0, 1.5, 1.2]}, "relaxation_volume_Å3": {"HSE06": 15.9, "DD-r²SCAN": 9.3, "HSEsol": 10.9}, "slopes_of_the_formation_energy": {"meV_per_%_of_biaxial_strain": {"(0 0 1)": {"HSE06": -60, "DD-r²SCAN": -33, "HSEsol": -39}, "(0 1 0)": {"HSE06": 21, "DD-r²SCAN": 19, "HSEsol": 19}, "(1 0 0)": {"HSE06": -63, "DD-r²SCAN": -42, "HSEsol": -48}}, "meV_per_%_of_strain_under_uniaxial_stress": {"[1 1 0]": {"HSE06": -31, "DD-r²SCAN": -30, "HSEsol": -29}, "[1 0 1]": {"HSE06": -10, "DD-r²SCAN": -17, "HSEsol": -14}, "[1 0 -1]": {"HSE06": 24, "DD-r²SCAN": 28, "HSEsol": 26}, "[1 -1 0]": {"HSE06": -9, "DD-r²SCAN": 11, "HSEsol": 5}, "[0 1 1]": {"HSE06": -52, "DD-r²SCAN": -56, "HSEsol": -56}, "[0 1 -1]": {"HSE06": 10, "DD-r²SCAN": 33, "HSEsol": 27}}}}], "levels": [{"transition": "(+1/0)", "above_the_valence_band_eV": {"HSE06": 0.28, "DD-r²SCAN": 0.2, "HSEsol": 0.26}, "growth_of_its_distance_from_the_valence_band_meV_per_GPa": {"HSE06": -5, "DD-r²SCAN": -22, "HSEsol": -18}, "growth_of_its_distance_from_the_conduction_band_meV_per_GPa": {"HSE06": 29, "DD-r²SCAN": 42, "HSEsol": 41}}], "agreement_of_the_methods": "Each of the defect's volumes and slopes has 3 to 4 methods. Of the 21 that aren't close to zero, they differ on the sign of 3 (the biaxial slope for the charge +1 on (0 1 0), the uniaxial slope for the charge +1 on [1 0 1] and the uniaxial slope for the charge 0 on [1 -1 0]), and their range is a median 34% of the largest size. They agree on the order of the charges' volumes.", "series_in_HSE06": {"hydrostatic_pressure": {"volume_change_%": [-1.5, 0.0, 1.5], "pressure_GPa": [1.77, 0.0, -1.64], "band_gap_eV": [2.007, 1.966, 1.925], "charge_+1": {"change_in_formation_energy_meV": [172, 0, -182], "the_same_at_the_conduction_band_meV": [213, 0, -222], "mean_distance_from_H_to_its_1_nearest_Cu_Å": [1.545, 1.539, 1.536], "mean_distance_from_H_to_its_1_nearest_O_Å": [0.97, 0.97, 0.971]}, "charge_0": {"change_in_formation_energy_meV": [152, 0, -184], "mean_distance_from_H_to_its_2_nearest_Cu_Å": [1.56, 1.551, 1.549], "mean_distance_from_H_to_its_1_nearest_O_Å": [0.967, 0.966, 0.966]}, "(+1/0)_above_the_valence_band_eV": [0.263, 0.283, 0.28]}, "biaxial_strain_on_(0 0 1)_unless_another_is_named": {"strain_%": [-2.0, -1.0, 0.0, 1.0, 2.0], "stress_GPa": [-1.04, -0.52, 0.0, 0.51, 1.02], "volume_change_per_unit_strain": 0.3, "band_gap_eV": [1.921, 1.945, 1.966, 1.904, 1.847], "rise_of_the_valence_top_beyond_its_mean_slope_meV": [54, 27, 0, 51, 96], "charge_+1": {"plane": ["(0 1 0)", "(0 1 0)", null, "(1 0 0)", "(1 0 0)"], "change_in_formation_energy_meV": [70, 38, 0, 4, 2], "the_same_at_the_conduction_band_meV": [26, 18, 0, -58, -117], "mean_distance_from_H_to_its_1_nearest_Cu_Å": [1.544, 1.543, 1.539, 1.539, 1.539], "mean_distance_from_H_to_its_1_nearest_O_Å": [0.97, 0.97, 0.97, 0.97, 0.97]}, "charge_0": {"plane": ["(0 1 0)", "(0 1 0)", null, "(1 0 0)", "(1 0 0)"], "change_in_formation_energy_meV": [-48, -22, 0, -65, -133], "mean_distance_from_H_to_its_2_nearest_Cu_Å": [1.549, 1.55, 1.551, 1.549, 1.548], "mean_distance_from_H_to_its_1_nearest_O_Å": [0.966, 0.966, 0.966, 0.966, 0.966]}, "(+1/0)_above_the_valence_band_eV": [0.164, 0.222, 0.283, 0.214, 0.148]}, "uniaxial_stress_along_[1 1 0]_unless_another_is_named": {"strain_%": [-1.0, 0.0, 1.0], "stress_GPa": [-0.35, 0.0, 0.35], "volume_change_per_unit_strain": 0.1, "band_gap_eV": [1.945, 1.966, 1.945], "rise_of_the_valence_top_beyond_its_mean_slope_meV": [23, 0, 17], "charge_+1": {"direction": ["[1 0 -1]", null, "[0 1 1]"], "change_in_formation_energy_meV": [14, 0, -10], "the_same_at_the_conduction_band_meV": [-7, 0, -31], "mean_distance_from_H_to_its_1_nearest_Cu_Å": [1.54, 1.539, 1.538], "mean_distance_from_H_to_its_1_nearest_O_Å": [0.97, 0.97, 0.97]}, "charge_0": {"direction": ["[1 0 -1]", null, "[0 1 1]"], "change_in_formation_energy_meV": [-24, 0, -53], "mean_distance_from_H_to_its_2_nearest_Cu_Å": [1.551, 1.551, 1.554], "mean_distance_from_H_to_its_1_nearest_O_Å": [0.966, 0.966, 0.966]}, "(+1/0)_above_the_valence_band_eV": [0.245, 0.283, 0.241]}}, "run_times": ["HSE06 relaxation and search for lower states of the perfect supercell, in the DFT code (120 atoms): 37 s on one H200.", "HSE06 relaxation and search for lower states, in the DFT code, 3 runs (122 atoms): 40 to 52 s each on one H200.", "HSE06 relaxations and searches for lower states under strain of the perfect supercell, in the DFT code, 6 runs (120 atoms): 63 to 123 s each on one H200.", "HSE06 relaxations and searches for lower states under strain of the perfect supercell, in the DFT code (120 atoms): 118 s on one H100.", "HSE06 relaxations and searches for lower states under strain, in the DFT code, 3 runs (122 atoms): 234 to 254 s each on one H200.", "DD-r²SCAN relaxation and search for lower states of the perfect supercell, in the DFT code (120 atoms): 50 s on one H100.", "DD-r²SCAN relaxation and search for lower states, in the DFT code, 2 runs (122 atoms): 57 to 59 s each on one H200.", "r²SCAN relaxation and search for lower states of the perfect supercell, in the DFT code (120 atoms): 319 s on 8 vCPUs (AMD EPYC).", "r²SCAN relaxation and search for lower states, in the DFT code, 2 runs (122 atoms): 538 to 710 s each on 8 vCPUs (AMD EPYC).", "HSEsol relaxation and search for lower states of the perfect supercell, in the DFT code (120 atoms): 57 s on one H200.", "HSEsol relaxation and search for lower states, in the DFT code, 2 runs (122 atoms): 59 to 69 s each on one H200."]}